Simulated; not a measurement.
{"film": "amorphous In–Ga–Zn oxide (In:Ga:Zn = 3:1:2)", "defect": "one added F", "series": "Added F atoms in amorphous In–Ga–Zn oxide (In:Ga:Zn = 3:1:2), from site to site", "method": "Plane-wave PAW DFT in our DFT code, at the one k-point (¼, ¼, ¼) and at the film's own fixed lattice. r²SCAN found the structures, with the middle of a smooth cutoff at 330 eV in the searches and then at 540 eV. HSE06, DD-PBE0 and HISS are single points at those structures, at 510 eV. DD-PBE0 has 1/ε∞ = 0.26 of exact exchange, by the film's calculated ε∞, and HISS is a double range-separated hybrid. An even number of electrons was relaxed without spin, and then tested for a lower magnetic state in r²SCAN, but not in the hybrids. \"HSE06, relaxed\" is no single point, but has each structure converged again in HSE06. At each charge DFT relaxed starting structures about the site. Where a first round of those gave a form of the wanted sort, with an even number of electrons, a learned potential proposed more. The lowest form of that sort was taken, which needn't be the lowest in the cell. Where hops were searched, it then settled, step by step, into any lower minimum that it reaches with its charge kept, either over less than 0.2 eV or, if that minimum is no hop away, by a way no higher than its lowest hop. The film wasn't annealed about it. Only the ion F⁻ was searched, between the film's atoms or in the place of an O that it pushes out. The first starts lay within about 3.5 Å of the chosen O, and were followed wherever they relaxed to. A hop moves the defect by over 1.5 Å, or changes which anions are bonded to each other. It keeps its charge all the way, and in r²SCAN has a barrier back of at least 0.15 eV. Ways on which the charge leaves for a band weren't aimed at, and don't count. A move of under 2.5 Å counts only if the ion both loses a metal and gains one. Changing places with an O was hardly searched. A hop may only cross the void that it's in, and leaving that can take several times as much, so the lowest doesn't show how mobile it is. A hop's barrier is r²SCAN's highest saddle over the start, with no zero-point energy or correction for images. Where it has several, those within 0.1 eV of that one were tested too, and some lower ones, as where its prefactor is large. Its rate adds the waiting time over any of them that lengthens the wait by a quarter or more in some method. An untested one may still be the slowest. A rate is along that one way, and counts no time in any minimum but the start. A hop's end may fall further. A single hop may be undone, so these aren't the activation energies of diffusion. Climbing-image nudged elastic bands (NEBs) ran towards the likeliest neighbouring minima. A saddle was sought at each hump, and any that converged was relaxed down both sides, until saddles, or NEBs with no hump, joined the two ends, or a few rounds had run. The lowest hops found are given, with each sort of end in turn. Rates are from harmonic transition-state theory with quantum modes and no thermal expansion, times Skodje and Truhlar's tunnelling factor for a parabolic barrier. A prefactor is one saddle's rate divided by exp(−barrier/kT), so it includes the zero-point energy, which the barrier leaves out. Every method's rate has r²SCAN's prefactor, in which any other mode within 15 cm⁻¹ of zero counts as 15. The modes are the whole cell's, at the lower cutoff. Structures and charges are r²SCAN's. A way that was still unjoined after a few rounds of NEBs was dropped, unless those put it under every joined hop, in which case more were run. In, Ga and Zn count as bonded to O, F or N within 2.65, 2.35 and 2.5 Å, and to Cl within 0.35 more. Two anions are bonded within 2.1 Å, or 2.3 with Cl. A metal's count of O leaves out an added O₂. Its bond to O is broken or made if it passes that length by 0.15 Å on both sides.", "film's_making": "The film is modelled by 7 cubic, periodic and stoichiometric cells of 168 atoms, with no surface and no hydrogen of their own. A learned potential cooled each from a melt, at 10 K/ps from 1,900 to 700 K, at no pressure. 1 more of this film's cells was dropped for beginning to crystallise. r²SCAN relaxed the cells to zero pressure, though a cube keeps a shear stress of about 1 GPa, and aged them: it put a vacancy (neutral, and +2) or a proton at each O, or a hydride beside each metal atom, relaxed, undid that and relaxed again, and kept any form that was over 0.04 eV lower with no O–O or metal–metal bond. A wider search can still find lower ones. A sputtered or ALD film isn't made so, and its structure may differ.", "known_errors": "At 14 sites of seven such defects in two compositions, r²SCAN's search was repeated with about twice the starts and paths. Two, of F and Cl in an O's place, found lower starts and hadn't ended. Of the others' 14 lowest barriers, eight stayed within 0.05 eV, and six fell, by 3 to 23%, so a lower hop is often missed. Converged again in cells four times as large, in r²SCAN at the lower cutoff, 13 barriers moved by 0.06 eV (root mean square; 4% of their mean), and one of them by about 20%. Another, which moves 26 atoms, didn't converge there. At the same structures, 94 r²SCAN barriers, none of them O₂'s, differed in VASP by 0.05 eV (root mean square; 4% of their mean), and the oxide ion's by 9%. Against the RPA at the same structures, 131 barriers of F, Cl, N₂ and the oxide ion differed by 8% in r²SCAN, 4% in HSE06, 5% in DD-PBE0 and 14% in HISS (root mean squares, over their mean of 1.3 eV). These defects' prefactors weren't tested, and nor was the harmonic approximation.", "lab_check": "We know of no measured barrier or rate that is surely this defect's, so these values are unchecked.", "cell": {"atoms": "In36 Ga12 Zn24 O96", "side_Å": 13.04, "film's_density_g/cm³": 6.19}, "site": "cell 3, site 135, an O that was chosen at random, apart from its cell's others, though its defect then led to a lower form of the cell", "charges": [{"charge": "−1", "start": {"it_is": "a fluoride ion", "its_anions": [{"atom": "F", "its_metals_(and_how_many_O_each_has)": "In at 2.13 Å (5 O), In at 2.28 Å (5 O)", "Bader_charge_e": -0.8}]}, "search": "21 relaxations at neighbouring places, 19 NEBs and 13 saddles, some of which may be the same", "hops": [{"hop": "F moves to another place", "its_move_Å": 2.98, "its_metals": {"kept": "In", "lost": "In", "gained": "InZn"}, "saddles_on_the_way": 3, "film's_change": {"furthest_move": "O by 3.00 Å", "move_over_0.5_Å": "7 O, 1 F, 1 Ga, 3 Zn and 2 In", "bonds_broken": "4 In–O, 2 Ga–O and 5 Zn–O", "bonds_made": "4 In–O, 1 Ga–O and 4 Zn–O"}, "saddle": {"its_unstable_mode_moves_most": "O", "its_anions": [{"atom": "F", "its_metals_(and_how_many_O_each_has)": "In at 2.20 Å (5 O), In at 2.23 Å (4 O)", "Bader_charge_e": -0.8}], "moving_O's_metals": "In at 2.03 Å (5 O), In at 2.06 Å (5 O), Zn at 2.38 Å (5 O)", "atoms_within_3.5_Å_of_the_moving_O_xyz": "O 0.00 0.00 0.00; In -1.96 -0.42 -0.37; In 0.96 -0.13 1.81; Zn 0.81 2.23 -0.22; O 2.30 1.16 0.66; In 0.24 -1.58 -2.34; O -0.35 0.41 -2.84; O -0.31 -1.50 2.84; O -1.81 -2.13 -1.62; O -2.95 1.28 0.48; O 2.24 -0.79 -2.27; O -0.91 3.16 -0.05", "imaginary_wavenumber_cm⁻¹": 87}, "end": {"it_is": "a fluoride ion", "its_anions": [{"atom": "F", "its_metals_(and_how_many_O_each_has)": "Zn at 2.03 Å (4 O), In at 2.08 Å (5 O), In at 2.16 Å (4 O)", "Bader_charge_e": -0.79}]}, "end_over_the_start_eV": {"r²SCAN": 0.16, "HSE06": 0.08, "DD-PBE0": 0.05, "HISS": -0.24, "HSE06, relaxed": 0.09}, "barrier_eV": {"r²SCAN": 0.95, "HSE06": 0.89, "DD-PBE0": 0.88, "HISS": 0.75, "HSE06, relaxed": 0.88}, "barrier's_range_across_methods": {"eV": 0.2, "percent_of_their_mean": 22}, "repeats": [{"method": "Exact exchange with RPA correlation in our DFT code, on r²SCAN's orbitals, with a screening cutoff of 200 eV and at the same k-point and structures. The program warns of so coarse a mesh, but in one InGaZnO₄ cell a 2×2×2 one moved a level and two barriers of vacancies or H by under 0.01 eV (about 1% of a barrier).", "barrier_eV": 0.92}], "zero-point_change_eV": 0.03, "other_saddles_that_slow_it": [{"over_r²SCAN's_highest_eV": {"r²SCAN": -0.04, "HSE06": -0.09, "DD-PBE0": -0.09, "HISS": -0.07}, "imaginary_wavenumber_cm⁻¹": 70, "zero-point_change_eV": 0.03, "prefactor_THz": {"100 °C": 6.3, "250 °C": 8.3, "400 °C": 9.3}}], "rates": {"100 °C": {"prefactor_THz": 15.0, "log10_of_the_rate_per_second": {"r²SCAN": 0.1, "HSE06": 1.1, "DD-PBE0": 1.3, "HISS": 2.9, "HSE06, relaxed": 1.2}, "range_in_decades": 2.8}, "250 °C": {"prefactor_THz": 20.0, "log10_of_the_rate_per_second": {"r²SCAN": 3.9, "HSE06": 4.6, "DD-PBE0": 4.7, "HISS": 5.9, "HSE06, relaxed": 4.7}, "range_in_decades": 2.0}, "400 °C": {"prefactor_THz": 22.0, "log10_of_the_rate_per_second": {"r²SCAN": 5.9, "HSE06": 6.5, "DD-PBE0": 6.6, "HISS": 7.5, "HSE06, relaxed": 6.6}, "range_in_decades": 1.6}}, "notes": ["Its rates count the other saddle given too, while the barrier and the prefactor beside them are those of r²SCAN's highest alone. A height over it is from single points at both saddles, as the search left them, with spin tested only at a narrow gap. Relaxed HSE06 takes HSE06's.", "Much of the cell rearranges on the way, so its barrier and prefactor may depend strongly on the cell's size."]}, {"hop": "F moves to another place", "its_move_Å": 4.56, "its_metals": {"kept": "none", "lost": "In2", "gained": "InZn"}, "saddles_on_the_way": 3, "film's_change": {"furthest_move": "F by 4.56 Å", "move_over_0.5_Å": "1 F, 1 Zn, 2 O and 1 In", "bonds_broken": "2 In–O and 1 Zn–O", "bonds_made": "1 In–O and 1 Zn–O"}, "saddle": {"its_unstable_mode_moves_most": "F", "its_anions": [{"atom": "F", "its_metals_(and_how_many_O_each_has)": "Zn at 1.92 Å (3 O)", "Bader_charge_e": -0.8}], "atoms_within_3.5_Å_of_the_moving_F_xyz": "F 0.00 0.00 0.00; Zn 1.50 0.34 1.15; O 2.17 -1.43 0.85; O -0.23 -0.76 2.69; Zn 1.56 -2.28 -0.87; Ga -1.98 -0.32 2.24; O -0.03 -3.03 0.14; O 2.40 1.87 0.26; O 1.16 1.85 -2.28; O -2.59 -1.52 0.98; O -2.27 1.40 1.82; Ga -1.79 -2.68 -0.29; In 0.76 -2.49 2.08", "imaginary_wavenumber_cm⁻¹": 66}, "end": {"it_is": "a fluoride ion", "its_anions": [{"atom": "F", "its_metals_(and_how_many_O_each_has)": "Zn at 2.05 Å (3 O), In at 2.09 Å (4 O)", "Bader_charge_e": -0.79}]}, "end_over_the_start_eV": {"r²SCAN": 0.31, "HSE06": 0.23, "DD-PBE0": 0.23, "HISS": 0.18, "HSE06, relaxed": 0.23}, "barrier_eV": {"r²SCAN": 1.14, "HSE06": 1.09, "DD-PBE0": 1.1, "HISS": 1.14, "HSE06, relaxed": 1.08}, "barrier's_range_across_methods": {"eV": 0.06, "percent_of_their_mean": 6}, "zero-point_change_eV": 0.0, "other_saddles_that_slow_it": [{"over_r²SCAN's_highest_eV": {"r²SCAN": -0.08, "HSE06": -0.04, "DD-PBE0": -0.03, "HISS": 0.03}, "imaginary_wavenumber_cm⁻¹": 97, "zero-point_change_eV": -0.03, "prefactor_THz": {"100 °C": 37.0, "250 °C": 35.0, "400 °C": 35.0}}], "rates": {"100 °C": {"prefactor_THz": 5.2, "log10_of_the_rate_per_second": {"r²SCAN": -2.7, "HSE06": -2.0, "DD-PBE0": -2.2, "HISS": -2.8, "HSE06, relaxed": -1.9}, "range_in_decades": 1.0}, "250 °C": {"prefactor_THz": 5.3, "log10_of_the_rate_per_second": {"r²SCAN": 1.7, "HSE06": 2.2, "DD-PBE0": 2.1, "HISS": 1.6, "HSE06, relaxed": 2.3}, "range_in_decades": 0.7}, "400 °C": {"prefactor_THz": 5.4, "log10_of_the_rate_per_second": {"r²SCAN": 4.2, "HSE06": 4.6, "DD-PBE0": 4.5, "HISS": 4.1, "HSE06, relaxed": 4.6}, "range_in_decades": 0.5}}, "notes": ["Its rates count the other saddle given too, while the barrier and the prefactor beside them are those of r²SCAN's highest alone. A height over it is from single points at both saddles, as the search left them, with spin tested only at a narrow gap. Relaxed HSE06 takes HSE06's."]}], "barriers_of_the_other_hops_that_were_found,_in_r²SCAN_at_the_lower_cutoff_eV": [1.57, 1.76, 2.38, 2.45], "notes": ["r²SCAN's search also met a minimum 0.22 eV under the start, with the defect 0.3 Å away and 13 of the atoms moved by over 0.5 Å. That may be a gain of the film's own."]}], "note_on_the_runs": "A run of rough relaxations has up to four, with the time of all and the steps of the longest.", "run_times": ["rough r²SCAN relaxations of a search, in our DFT code, 18 runs (169 atoms): 130 to 2,426 s each on 4 vCPUs (AMD EPYC, Intel Xeon).", "rough r²SCAN bands, with their saddles and descents, in our DFT code, 69 runs (169 atoms): 251 to 13,300 s each on 4 vCPUs (AMD EPYC, Intel Xeon).", "r²SCAN saddle search and single point, in our DFT code, 2 runs (169 atoms): 293 to 313 s each on 8 vCPUs (AMD EPYC, Intel Xeon).", "single points in HSE06, DD-PBE0, HISS, with the search for lower states, in our DFT code, 4 runs (169 atoms): 44 to 64 s each on one H100.", "HSE06 saddle search and single point, in our DFT code, 2 runs (169 atoms): 37 to 44 s each on one H100.", "r²SCAN relaxation and single point, in our DFT code, 2 runs (169 atoms): 187 to 237 s each on 8 vCPUs (AMD EPYC).", "HSE06 relaxation and single point, in our DFT code, 2 runs (169 atoms): 28 s each on one H100.", "the whole cell's rough r²SCAN force constants, by finite differences, in our DFT code, 6 runs (169 atoms): 200 to 275 s each on one H100.", "single point with r²SCAN, then the RPA, in our DFT code, 2 runs (169 atoms): 103 to 116 s each on one H100.", "single points in r²SCAN, HSE06, DD-PBE0, HISS, with the search for lower states, in our DFT code, 5 runs (169 atoms): 41 to 58 s each on one H100."]}